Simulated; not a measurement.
{"material": "P6₃/mmc Zr₃Al₃C₅(0001) on P-4m2 AlInAs₂(112) [zincblende (110)]", "family": "metals on semiconductors and insulators", "design": {"substrate": "AlInAs2", "film": "Zr3Al3C5", "fit": 1}, "method": "One abrupt interface between two stoichiometric slabs in vacuum, at 0 K, with the film strained to the substrate. Indices are on the axes of each space group's standard setting. Each crystal was relaxed beforehand in r²SCAN+rVV10 in VASP. The learned potential PET-MAD ranked its faces and endings, and with D3 chose the arrangement, and but for magnetic metals and some other magnets set the film's thinning and inner displacements and each slab's far face, which DFT holds as they are. r²SCAN+rVV10 in our DFT code (PAW, 480 eV, dipole correction) relaxed up to 6 Å on each side of the interface, and the same atoms of each slab alone, for up to three pairs of endings. The values are those of the pair with the highest work of separation less the cost of its two cuts, which is the potential's less what the bare slabs gain in DFT. Band edges are those of the unstrained bulk crystals in HSE06, plus any spin–orbit shift from r²SCAN in VASP, lined up by the atoms' potentials in each slab's middle, and followed to the interface along any field there.", "check_against_measurements": {"summary": "The barriers were compared with published measurements on 249 pairs, whatever face was measured and with a pair's two barriers related by its measured gap, and were 0.45 eV off for electrons and 0.53 for holes (root mean square), with the largest misses on wide gaps. Their differences between two substrates under one metal beat predicting none, though for electrons only narrowly without the gaps of over 5 eV, but those between two metals on one substrate didn't: they were 0.44 eV off against 0.38, though 70% of those measured at 0.2 eV or more had the right sign. The works were compared with those of 62 pairs, mostly from liquid drops on ceramics or glass and then raised by 28% (the median by which the solid metals' calculated surface energies exceed their liquids' measured surface tensions), and were 0.76 J/m² too high on average, most of all on nitrides, SiC and diamond, and their differences were worse than predicting none (1.04 against 0.54 J/m²). The dipole is unchecked. Where two metals' barriers were calculated to differ by 0.65 eV or more, the measured difference was typically a third of that, so a ranking of metals is the calculation's, and may not hold in real contacts. The 25 electron barriers that were calculated at 0.6 eV or less, with 1.5 eV or more for holes, were 0.5 eV too low on average. About a fifth of the library was added after this comparison: most of its magnets, ordered alloys and semimetals, every crystal of over 24 atoms, and those with Pr, Nd or a noble gas. Eleven electron barriers with those metals, seven of them Cr's, were then 0.77 eV off, or 0.43 without Cr on BN, which was 2.2 eV too low. Three more were stopped unfinished.", "properties": {"electron barrier": {"bar": "missed, with an error in a change of substrate of 0.63 eV, against a bar of 0.40 and 1.31 for predicting no change", "least_change_taken_as_resolved": "0.65 eV"}, "hole barrier": {"bar": "missed, with an error in a change of substrate of 0.80 eV, against a bar of 0.40 and 1.71 for predicting no change", "least_change_taken_as_resolved": "0.8 eV"}}, "failed": {"a barrier's change between two metals on one substrate": "an error of 0.44 eV, against a bar of 0.40 and 0.38 for predicting no change", "work of separation": "an error in a change of 1.04 J/m², against a bar of 0.45 and 0.54 for predicting no change"}}, "known_limit": "Against measurements of liquid metals on crystals with a gap, this method's works of separation did worse than predicting no change. They are those of ideal, clean faces, and can be many times the measured ones, above all on diamond, SiC and nitrides.", "warnings": ["AlInAs₂ is a small ordered cell, which stands for a crystal whose mixed atoms are usually disordered. Its gap and band edges may differ from a random one's by a few tenths of an eV.", "Nothing tests how far the two crystals would react in time, or whether this interface could be grown. Other faces, endings or oxygen contents can give very different values."], "caution": "Some of these results are doubtful; see the notes after them.", "substrate": {"formula": "AlInAs2", "space_group": "P-4m2", "lattice_lengths_A": [4.14, 4.14, 5.898], "face": "(112)", "cells_in_the_ending": 1, "outer_planes_before_relaxing": "AlInAs₂, AlInAs₂ at 2.2 Å", "on_the_relaxed_bare_face": "each element's outermost atom lies at a depth of 0.0 Å for As, 0.7 Å for In and 0.8 Å for Al", "hse06_gap_eV": 1.4, "r2scan_rvv10_gap_without_spin_orbit_coupling_eV": 1.22, "spin_orbit_coupling_included": true, "bare_ionisation_energy_eV": 5.35, "bare_electron_affinity_eV": 3.95}, "film": {"formula": "Zr3Al3C5", "space_group": "P6_3/mmc", "lattice_lengths_A": [3.344, 3.344, 27.586], "face": "(0001)", "cells_in_the_ending": 1, "outer_planes_before_relaxing": "Al, C at 0.7 Å, Zr at 2.3 Å", "on_the_relaxed_bare_face": "each element's outermost atom lies at a depth of 0.0 Å for Al, 0.5 Å for C and 2.2 Å for Zr", "note": "The lattice lengths are the unstrained crystal's, and the bare levels the strained film's.", "bare_work_function_eV": 2.78}, "fit": "10 cells of Zr₃Al₃C₅(0001) on 2 of AlInAs₂(112), with [1-100] along [1-10], in 97.3 Å² and 198 atoms; the film is strained by +1.1% and −0.6% in the plane and +0.0% along its normal", "values": {"electron_barrier_eV": 0.99, "hole_barrier_eV": 0.41, "work_of_separation_J_per_m2": 1.74, "shortest_distance_across_A": 2.45, "interface_dipole_eV": -2.16}, "standard_errors": {}, "definitions": {"electron_barrier_eV": "The substrate's conduction edge less the Fermi level.", "hole_barrier_eV": "The Fermi level less the substrate's valence edge.", "work_of_separation_J_per_m2": "The energy to part the interface into two relaxed slabs, with the film still strained.", "shortest_distance_across_A": "The shortest distance between an atom of the substrate and one of the film.", "interface_dipole_eV": "How far joining raises the film's levels against the substrate's, from where a common vacuum level puts them."}, "search": ["the learned potential PET-MAD, with D3's dispersion, relaxed 32 placings of 2 pairs of endings, and has a work of separation of 1.61 J/m² for this one", "AlInAs₂ ends, before relaxing and in one cell of its face, in AlInAs₂, AlInAs₂ at 2.2 Å", "Zr₃Al₃C₅ ends, before relaxing and in one cell of its face, in Al, C at 0.7 Å, Zr at 2.3 Å", "AlInAs₂'s indices are on its ordered cell's axes, and its (112) is the (110) face of its parent zincblende"], "other_endings": ["in the same DFT with Zr₃Al₃C₅ ending in AlC, Al at 2.0 Å, C at 2.7 Å, which ranks 0.99 J/m² behind: electron barrier 0.43 eV, hole barrier 0.97 eV, dipole +0.11 eV and work of separation 0.74 J/m², with a bare work function of 4.49 eV for Zr₃Al₃C₅ and C–Al nearest across (its joined cell's furthest atom, of As, moved 1.12 Å)"], "bonding": "shortest distance across 2.45 Å (Al–As, the film's atom first); contacts within 1.17 times their covalent radii and 0.7 Å of both atoms' shortest: Al–As 5.1 per nm² at 2.45–2.71 Å, Al–Al 2.1 per nm² at 2.61–2.62 Å, Al–In 2.1 per nm² at 2.64 Å", "structure": {"cell_A": [[5.855, 0.0, 0.0], [0.0, 16.621, 0.0], [0.0, 0.0, 50.4]], "symbols": "As In Al As As In Al As As In Al As As In Al As As In Al As As In Al As As In Al As As In Al As As In Al As As In Al As As In Al As As In Al As As In Al As As In Al As As In Al As As In Al As As In Al As As In Al As As In Al As As In Al As As In Al As As In Al As Al C Al C Zr C Zr C Zr C Al Al C Al C Zr C Zr C Zr C Al Al C Al C Zr C Zr C Zr C Al Al C Al C Zr C Zr C Zr C Al Al C Al C Zr C Zr C Zr C Al Al C Al C Zr C Zr C Zr C Al Al C Al C Zr C Zr C Zr C Al Al C Al C Zr C Zr C Zr C Al Al C Al C Zr C Zr C Zr C Al Al C Al C Zr C Zr C Zr C Al", "substrate_atoms": 88, "positions_from_the_learned_potential_A": [[4.31, 1.82, 7.42], [5.43, 4.05, 8.18], [5.42, 8.14, 8.22], [4.11, 6.2, 7.59], [1.46, 8.08, 9.74], [2.95, 1.93, 9.7], [2.93, 6.1, 9.75], [1.48, 4.1, 9.94], [4.37, 6.02, 11.78], [5.83, 8.2, 11.92], [5.84, 4.03, 11.91], [4.35, 2.05, 11.95], [1.46, 3.96, 13.88], [2.93, 6.12, 13.97], [2.93, 1.97, 13.97], [1.46, 8.29, 14.06], [4.39, 1.9, 15.96], [5.85, 4.06, 16.04], [0.0, 8.22, 16.04], [4.39, 6.23, 16.13], [1.46, 8.14, 18.03], [2.93, 2.0, 18.12], [2.93, 6.16, 18.12], [1.46, 4.17, 18.21], [4.39, 6.08, 20.11], [0.0, 8.25, 20.2], [5.85, 4.09, 20.2], [4.39, 2.11, 20.29], [1.46, 4.02, 22.19], [2.93, 6.19, 22.28], [2.93, 2.03, 22.28], [1.46, 0.04, 22.37], [4.36, 1.96, 24.32], [0.03, 4.09, 24.38], [5.79, 8.26, 24.28], [4.4, 6.25, 24.45], [1.42, 8.18, 26.2], [3.03, 2.07, 26.62], [2.89, 6.26, 26.41], [1.49, 4.23, 26.57], [4.19, 6.26, 28.48], [0.26, 16.12, 28.54], [0.11, 4.53, 28.6], [4.59, 2.13, 28.86], [4.31, 10.13, 7.42], [5.43, 12.36, 8.18], [5.42, 16.45, 8.22], [4.11, 14.51, 7.59], [1.46, 16.39, 9.74], [2.95, 10.24, 9.7], [2.93, 14.41, 9.75], [1.48, 12.41, 9.94], [4.37, 14.33, 11.78], [5.83, 16.51, 11.92], [5.84, 12.34, 11.91], [4.35, 10.36, 11.95], [1.46, 12.27, 13.88], [2.93, 14.44, 13.97], [2.93, 10.28, 13.97], [1.46, 16.6, 14.06], [4.39, 10.21, 15.96], [5.85, 12.37, 16.04], [0.0, 16.53, 16.04], [4.39, 14.54, 16.13], [1.46, 16.45, 18.03], [2.93, 10.31, 18.12], [2.93, 14.47, 18.12], [1.46, 12.48, 18.21], [4.39, 14.39, 20.11], [0.0, 16.56, 20.2], [5.85, 12.4, 20.2], [4.39, 10.42, 20.29], [1.46, 12.33, 22.19], [2.93, 14.5, 22.28], [2.93, 10.34, 22.28], [1.46, 8.35, 22.37], [4.36, 10.25, 24.25], [5.81, 12.41, 24.31], [5.85, 16.62, 24.35], [4.41, 14.61, 24.45], [1.5, 16.54, 26.32], [2.85, 10.34, 26.42], [2.89, 14.48, 26.4], [1.44, 12.53, 26.43], [4.22, 14.27, 28.44], [0.14, 8.27, 28.44], [0.03, 12.38, 28.43], [4.45, 10.4, 28.45], [2.02, 7.05, 42.98], [3.01, 8.71, 42.78], [3.01, 8.71, 40.82], [2.03, 7.05, 39.94], [3.99, 7.05, 38.51], [3.01, 8.71, 37.26], [2.03, 7.06, 35.85], [3.98, 7.05, 34.47], [3.0, 8.7, 33.15], [2.03, 6.99, 31.69], [3.95, 6.95, 30.89], [2.02, 10.37, 42.98], [3.01, 12.03, 42.78], [3.01, 12.04, 40.82], [2.03, 10.37, 39.94], [3.99, 10.37, 38.51], [3.01, 12.03, 37.26], [2.02, 10.37, 35.83], [3.97, 10.37, 34.45], [2.99, 12.04, 33.13], [2.01, 10.38, 31.64], [3.95, 10.38, 30.86], [4.95, 8.71, 42.98], [0.08, 10.37, 42.78], [0.08, 10.37, 40.82], [4.96, 8.71, 39.94], [1.06, 8.71, 38.51], [0.08, 10.37, 37.26], [4.95, 8.72, 35.84], [1.04, 8.71, 34.46], [0.06, 10.38, 33.12], [4.92, 8.67, 31.68], [1.06, 8.66, 30.89], [2.02, 13.7, 42.98], [3.01, 15.36, 42.78], [3.01, 15.36, 40.82], [2.03, 13.7, 39.94], [3.99, 13.7, 38.51], [3.01, 15.36, 37.26], [2.03, 13.69, 35.85], [3.98, 13.69, 34.47], [3.0, 15.36, 33.21], [2.03, 13.74, 31.69], [3.96, 13.79, 30.88], [4.95, 12.03, 42.98], [0.08, 13.69, 42.78], [0.08, 13.7, 40.82], [4.96, 12.04, 39.94], [1.06, 12.03, 38.51], [0.08, 13.7, 37.26], [4.95, 12.03, 35.84], [1.04, 12.03, 34.46], [0.07, 13.7, 33.16], [4.92, 12.07, 31.69], [1.03, 12.1, 30.82], [2.02, 0.4, 42.98], [3.01, 2.06, 42.78], [3.01, 2.06, 40.82], [2.03, 0.4, 39.94], [3.99, 0.4, 38.51], [3.01, 2.06, 37.26], [2.04, 0.39, 35.88], [3.99, 0.39, 34.53], [3.02, 2.06, 33.27], [2.08, 0.46, 31.69], [4.02, 0.51, 30.98], [4.95, 15.36, 42.98], [0.08, 0.4, 42.78], [0.08, 0.4, 40.82], [4.96, 15.36, 39.94], [1.06, 15.36, 38.51], [0.08, 0.4, 37.26], [4.96, 15.35, 35.87], [1.06, 15.35, 34.5], [0.07, 0.4, 33.26], [4.95, 15.43, 31.72], [1.08, 15.43, 30.96], [2.02, 3.72, 42.98], [3.01, 5.38, 42.78], [3.01, 5.39, 40.82], [2.03, 3.72, 39.94], [3.99, 3.72, 38.51], [3.01, 5.39, 37.26], [2.04, 3.73, 35.88], [3.99, 3.73, 34.53], [2.99, 5.38, 33.19], [2.07, 3.67, 31.7], [4.01, 3.63, 30.97], [4.95, 2.06, 42.98], [0.08, 3.72, 42.78], [0.08, 3.73, 40.82], [4.96, 2.06, 39.94], [1.06, 2.06, 38.51], [0.08, 3.72, 37.26], [4.97, 2.06, 35.89], [1.07, 2.06, 34.54], [0.07, 3.73, 33.25], [5.01, 2.06, 31.9], [1.03, 2.07, 31.05], [4.95, 5.39, 42.98], [0.08, 7.05, 42.78], [0.08, 7.05, 40.82], [4.96, 5.39, 39.94], [1.06, 5.39, 38.51], [0.08, 7.05, 37.26], [4.96, 5.4, 35.87], [1.06, 5.4, 34.5], [0.07, 7.03, 33.15], [4.94, 5.32, 31.74], [1.06, 5.29, 30.89]], "relaxed_positions_A": [[4.31, 1.82, 7.42], [5.43, 4.05, 8.18], [5.42, 8.14, 8.22], [4.11, 6.2, 7.59], [1.46, 8.08, 9.74], [2.95, 1.93, 9.7], [2.93, 6.1, 9.75], [1.48, 4.1, 9.94], [4.37, 6.02, 11.78], [5.83, 8.2, 11.92], [5.84, 4.03, 11.91], [4.35, 2.05, 11.95], [1.46, 3.96, 13.88], [2.93, 6.12, 13.97], [2.93, 1.97, 13.97], [1.46, 8.29, 14.06], [4.39, 1.9, 15.96], [5.85, 4.06, 16.04], [0.0, 8.22, 16.04], [4.39, 6.23, 16.13], [1.46, 8.14, 18.03], [2.93, 2.0, 18.12], [2.93, 6.16, 18.12], [1.46, 4.17, 18.21], [4.39, 6.08, 20.11], [0.0, 8.25, 20.2], [5.85, 4.09, 20.2], [4.39, 2.11, 20.29], [1.46, 4.02, 22.19], [2.93, 6.19, 22.28], [2.93, 2.03, 22.28], [1.46, 0.04, 22.37], [4.36, 1.96, 24.32], [0.04, 4.08, 24.38], [5.79, 8.26, 24.28], [4.4, 6.24, 24.45], [1.43, 8.18, 26.2], [3.06, 2.07, 26.63], [2.9, 6.26, 26.41], [1.51, 4.22, 26.56], [4.19, 6.27, 28.49], [0.27, 16.09, 28.52], [0.13, 4.55, 28.58], [4.6, 2.13, 28.89], [4.31, 10.13, 7.42], [5.43, 12.36, 8.18], [5.42, 16.45, 8.22], [4.11, 14.51, 7.59], [1.46, 16.39, 9.74], [2.95, 10.24, 9.7], [2.93, 14.41, 9.75], [1.48, 12.41, 9.94], [4.37, 14.33, 11.78], [5.83, 16.51, 11.92], [5.84, 12.34, 11.91], [4.35, 10.36, 11.95], [1.46, 12.27, 13.88], [2.93, 14.44, 13.97], [2.93, 10.28, 13.97], [1.46, 16.6, 14.06], [4.39, 10.21, 15.96], [5.85, 12.37, 16.04], [0.0, 16.53, 16.04], [4.39, 14.54, 16.13], [1.46, 16.45, 18.03], [2.93, 10.31, 18.12], [2.93, 14.47, 18.12], [1.46, 12.48, 18.21], [4.39, 14.39, 20.11], [0.0, 16.56, 20.2], [5.85, 12.4, 20.2], [4.39, 10.42, 20.29], [1.46, 12.33, 22.19], [2.93, 14.5, 22.28], [2.93, 10.34, 22.28], [1.46, 8.35, 22.37], [4.36, 10.25, 24.25], [5.81, 12.41, 24.31], [5.85, 16.61, 24.35], [4.41, 14.61, 24.45], [1.52, 16.54, 26.31], [2.86, 10.34, 26.4], [2.89, 14.47, 26.39], [1.44, 12.52, 26.43], [4.21, 14.26, 28.45], [0.17, 8.29, 28.44], [0.03, 12.37, 28.42], [4.42, 10.39, 28.46], [2.02, 7.05, 42.99], [3.0, 8.71, 42.79], [3.0, 8.71, 40.83], [2.03, 7.05, 39.95], [3.98, 7.05, 38.52], [3.0, 8.71, 37.27], [2.03, 7.06, 35.87], [3.97, 7.05, 34.5], [2.99, 8.7, 33.16], [2.03, 6.99, 31.7], [3.95, 6.96, 30.89], [2.02, 10.37, 42.99], [3.0, 12.03, 42.79], [3.0, 12.04, 40.83], [2.03, 10.37, 39.95], [3.98, 10.37, 38.52], [3.0, 12.03, 37.27], [2.02, 10.37, 35.85], [3.97, 10.37, 34.48], [2.98, 12.04, 33.15], [2.01, 10.38, 31.65], [3.95, 10.37, 30.86], [4.94, 8.71, 42.99], [0.08, 10.37, 42.79], [0.08, 10.38, 40.83], [4.95, 8.71, 39.95], [1.06, 8.71, 38.52], [0.08, 10.37, 37.27], [4.95, 8.72, 35.85], [1.05, 8.71, 34.47], [0.06, 10.37, 33.13], [4.92, 8.67, 31.7], [1.06, 8.66, 30.89], [2.02, 13.7, 42.99], [3.0, 15.36, 42.79], [3.0, 15.36, 40.83], [2.03, 13.7, 39.95], [3.98, 13.7, 38.52], [3.0, 15.36, 37.27], [2.03, 13.69, 35.87], [3.97, 13.7, 34.49], [3.0, 15.36, 33.21], [2.02, 13.74, 31.7], [3.95, 13.78, 30.88], [4.94, 12.03, 42.99], [0.08, 13.7, 42.79], [0.08, 13.7, 40.83], [4.95, 12.04, 39.95], [1.06, 12.04, 38.52], [0.08, 13.7, 37.27], [4.95, 12.03, 35.85], [1.04, 12.03, 34.47], [0.06, 13.7, 33.17], [4.92, 12.07, 31.71], [1.03, 12.08, 30.83], [2.02, 0.4, 42.99], [3.0, 2.06, 42.79], [3.0, 2.06, 40.83], [2.03, 0.4, 39.95], [3.98, 0.4, 38.52], [3.0, 2.06, 37.27], [2.04, 0.4, 35.89], [3.99, 0.4, 34.54], [3.03, 2.06, 33.28], [2.08, 0.46, 31.7], [4.02, 0.5, 30.98], [4.94, 15.36, 42.99], [0.08, 0.4, 42.79], [0.08, 0.4, 40.83], [4.95, 15.36, 39.95], [1.06, 15.36, 38.52], [0.08, 0.4, 37.27], [4.95, 15.34, 35.88], [1.06, 15.35, 34.51], [0.07, 0.4, 33.26], [4.95, 15.42, 31.74], [1.08, 15.42, 30.95], [2.02, 3.72, 42.99], [3.0, 5.38, 42.79], [3.0, 5.39, 40.83], [2.03, 3.73, 39.95], [3.98, 3.72, 38.52], [3.0, 5.39, 37.27], [2.04, 3.73, 35.89], [3.99, 3.73, 34.54], [3.0, 5.38, 33.2], [2.07, 3.67, 31.71], [4.01, 3.64, 30.97], [4.94, 2.06, 42.99], [0.08, 3.72, 42.79], [0.08, 3.73, 40.83], [4.95, 2.06, 39.95], [1.06, 2.06, 38.52], [0.08, 3.72, 37.27], [4.97, 2.06, 35.9], [1.07, 2.06, 34.55], [0.07, 3.73, 33.26], [5.01, 2.07, 31.9], [1.05, 2.07, 31.06], [4.94, 5.39, 42.99], [0.08, 7.05, 42.79], [0.08, 7.05, 40.83], [4.95, 5.39, 39.95], [1.06, 5.39, 38.52], [0.08, 7.05, 37.27], [4.95, 5.4, 35.88], [1.06, 5.39, 34.51], [0.06, 7.04, 33.17], [4.95, 5.33, 31.76], [1.06, 5.31, 30.89]], "largest_force_eV_per_A": 0.029}, "notes_on_the_results": {"warnings": ["Zr₃Al₃C₅ has few states at its Fermi level, which its faces, strain or doping can therefore move, and it's calculated without spin–orbit coupling."]}, "run_times": ["structure search with the learned potential PET-MAD and D3 (198 atoms): 321 s on 16 vCPUs (AMD EPYC).", "r²SCAN+rVV10 potentials and edges of a bulk crystal in our DFT code (4 atoms): 4 s on 16 vCPUs (AMD EPYC).", "HSE06 band edges of a bulk crystal in our DFT code (4 atoms): 7 s on 16 vCPUs (AMD EPYC).", "r²SCAN+rVV10 relaxation of a slab in our DFT code, 5 runs (88 to 198 atoms): 234 to 1,757 s each on 16 vCPUs (Intel Xeon).", "r²SCAN+rVV10 single point of a slab in our DFT code, 2 runs (198 atoms): 771 to 945 s each on 60 vCPUs (Intel Xeon).", "r²SCAN+rVV10 single point of a slab in our DFT code, 3 runs (88 to 110 atoms): 243 to 676 s each on 16 vCPUs (Intel Xeon)."]}